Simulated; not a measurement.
{"series": "Light impurities in Hf, at vacancies", "what_changes": "the guest", "about": "These values are gathered from the members' own records, and the series may have further members that aren't given here. A pair of members is compared in the methods that have both. The methods disagree on it if two put it in opposite orders, each by more than any stated margin, and it's otherwise too close to tell if one is within that margin. Signs are counted likewise. A percentage is null where the mean size is within the margin. Agreement between methods doesn't show that they're right.", "quantities": [{"quantity": "the static solution energy from the guest's element, with the removed atom going to its own pure element, in eV", "methods_and_checks": [{"for": ["H"], "about": "Calculated in VASP, in an ideal crystal, at r²SCAN's structures, which began from learned potentials' searches. The other methods are single points. A check against measurements of hydrogen in metals met our marks for the heats of solution, solubilities and vacancies' binding or dissociation energies."}, {"for": ["B", "C", "N", "O"], "about": "Calculated in VASP, in an ideal crystal, at r²SCAN's structures, which began from learned potentials' searches. The other methods are single points. A check against measurements of B, C, N or O in metals missed our marks for the heats of solution."}, {"for": ["F", "Cl"], "about": "Calculated in VASP, in an ideal crystal, at r²SCAN's structures, which began from learned potentials' searches. The other methods are single points. We found no sound measurement for this sort of guest and host, so these values are unchecked."}], "members": [{"member": "H", "note": "The guest's element is taken as H₂ gas.", "r²SCAN": 1.65, "r²SCAN+rVV10": 1.72, "PBEsol": 1.52, "RPBE": 1.61}, {"member": "B", "note": "The guest's element is taken as α-rhombohedral B. The guest is hardly bound, or repelled, at the places tried near that vacancy, and one further off may bind it more.", "r²SCAN": 1.93, "r²SCAN+rVV10": 2.08, "PBEsol": 2.01, "RPBE": 1.7}, {"member": "C", "note": "The guest's element is taken as diamond, which is not its standard state. The guest is hardly bound, or repelled, at the places tried near that vacancy, and one further off may bind it more.", "r²SCAN": 0.45, "r²SCAN+rVV10": 0.58, "PBEsol": 0.62, "RPBE": 0.43}, {"member": "N", "note": "The guest's element is taken as N₂ gas. The guest is hardly bound, or repelled, at the places tried near that vacancy, and one further off may bind it more.", "r²SCAN": -1.26, "r²SCAN+rVV10": -1.28, "PBEsol": -1.24, "RPBE": -0.75}, {"member": "O", "note": "The guest's element is taken as O₂ gas. The guest is hardly bound, or repelled, at the places tried near that vacancy, and one further off may bind it more.", "r²SCAN": -3.53, "r²SCAN+rVV10": -3.55, "PBEsol": -3.38, "RPBE": -2.87}, {"member": "F", "note": "The guest's element is taken as F₂ gas.", "r²SCAN": -2.1, "r²SCAN+rVV10": -2.08, "PBEsol": -1.79, "RPBE": -1.62}, {"member": "Cl", "note": "The guest's element is taken as Cl₂ gas.", "r²SCAN": 0.64, "r²SCAN+rVV10": 0.56, "PBEsol": 0.55, "RPBE": 1.04}], "agreement": {"margin": 0.03, "all methods": {"on_each_member's_sign": {"agree": 7, "disagree": 0}, "on_each_pair's_order": {"agree": 20, "disagree": 1}}, "r²SCAN+rVV10 against r²SCAN": {"on_each_member's_sign": {"agree": 7, "disagree": 0}, "on_each_pair's_order": {"agree": 20, "disagree": 0, "too_close_to_tell": 1}, "mean_difference": 0.0357, "mean_absolute_difference_as_percent_of_the_mean_size": 4.2, "mean_absolute_difference_in_changes_between_members_as_percent_of_their_mean_size": 4.2}, "PBEsol against r²SCAN": {"on_each_member's_sign": {"agree": 7, "disagree": 0}, "on_each_pair's_order": {"agree": 20, "disagree": 1}, "mean_difference": 0.0729, "mean_absolute_difference_as_percent_of_the_mean_size": 8.2, "mean_absolute_difference_in_changes_between_members_as_percent_of_their_mean_size": 7.6}, "RPBE against r²SCAN": {"on_each_member's_sign": {"agree": 7, "disagree": 0}, "on_each_pair's_order": {"agree": 21, "disagree": 0}, "mean_difference": 0.251, "mean_absolute_difference_as_percent_of_the_mean_size": 20.2, "mean_absolute_difference_in_changes_between_members_as_percent_of_their_mean_size": 16.6}}}, {"quantity": "the static binding energy of an interstitial guest to the vacancy, positive where they attract, in eV", "methods_and_checks": [{"for": ["H"], "about": "Calculated in VASP, in an ideal crystal, at r²SCAN's structures, which began from learned potentials' searches. The other methods are single points. A check against measurements of hydrogen in metals met our marks for the heats of solution, solubilities and vacancies' binding or dissociation energies."}, {"for": ["B", "C", "N", "O"], "about": "Calculated in VASP, in an ideal crystal, at r²SCAN's structures, which began from learned potentials' searches. The other methods are single points. A check against measurements of B, C, N or O in metals missed our marks for the heats of solution."}, {"for": ["F", "Cl"], "about": "Calculated in VASP, in an ideal crystal, at r²SCAN's structures, which began from learned potentials' searches. The other methods are single points. We found no sound measurement for this sort of guest and host, so these values are unchecked."}], "members": [{"member": "H", "r²SCAN": 0.46, "r²SCAN+rVV10": 0.47, "PBEsol": 0.4, "RPBE": 0.43}, {"member": "B", "note": "The guest is hardly bound, or repelled, at the places tried near that vacancy, and one further off may bind it more.", "r²SCAN": -0.03, "r²SCAN+rVV10": -0.04, "PBEsol": -0.05, "RPBE": -0.03}, {"member": "C", "note": "The guest is hardly bound, or repelled, at the places tried near that vacancy, and one further off may bind it more.", "r²SCAN": -0.06, "r²SCAN+rVV10": -0.06, "PBEsol": -0.05, "RPBE": -0.06}, {"member": "N", "note": "The guest is hardly bound, or repelled, at the places tried near that vacancy, and one further off may bind it more.", "r²SCAN": -0.5, "r²SCAN+rVV10": -0.52, "PBEsol": -0.53, "RPBE": -0.41}, {"member": "O", "note": "The guest is hardly bound, or repelled, at the places tried near that vacancy, and one further off may bind it more.", "r²SCAN": 0.08, "r²SCAN+rVV10": 0.06, "PBEsol": 0.05, "RPBE": 0.14}, {"member": "F", "r²SCAN": 0.74, "r²SCAN+rVV10": 0.72, "PBEsol": 0.7, "RPBE": 0.86}, {"member": "Cl", "r²SCAN": 1.13, "r²SCAN+rVV10": 1.15, "PBEsol": 1.07, "RPBE": 1.15}], "agreement": {"margin": 0.03, "all methods": {"on_each_member's_sign": {"agree": 6, "disagree": 0, "too_close_to_tell": 1}, "on_each_pair's_order": {"agree": 20, "disagree": 0, "too_close_to_tell": 1}}, "r²SCAN+rVV10 against r²SCAN": {"on_each_member's_sign": {"agree": 6, "disagree": 0, "too_close_to_tell": 1}, "on_each_pair's_order": {"agree": 20, "disagree": 0, "too_close_to_tell": 1}, "mean_difference": -0.00571, "mean_absolute_difference_as_percent_of_the_mean_size": 3.3, "mean_absolute_difference_in_changes_between_members_as_percent_of_their_mean_size": 2.9}, "PBEsol against r²SCAN": {"on_each_member's_sign": {"agree": 6, "disagree": 0, "too_close_to_tell": 1}, "on_each_pair's_order": {"agree": 20, "disagree": 0, "too_close_to_tell": 1}, "mean_difference": -0.0329, "mean_absolute_difference_as_percent_of_the_mean_size": 8.3, "mean_absolute_difference_in_changes_between_members_as_percent_of_their_mean_size": 4.3}, "RPBE against r²SCAN": {"on_each_member's_sign": {"agree": 6, "disagree": 0, "too_close_to_tell": 1}, "on_each_pair's_order": {"agree": 20, "disagree": 0, "too_close_to_tell": 1}, "mean_difference": 0.0371, "mean_absolute_difference_as_percent_of_the_mean_size": 10.7, "mean_absolute_difference_in_changes_between_members_as_percent_of_their_mean_size": 9.9}}}]}